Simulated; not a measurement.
{"material": "Cmcm TiSi₂(010) on Cmc2₁ Si₂N₂O(110)", "family": "metals on semiconductors and insulators", "design": {"substrate": "Si2N2O", "film": "TiSi2 Cmcm", "fit": 1}, "method": "One abrupt interface between two stoichiometric slabs in vacuum, at 0 K, with the film strained to the substrate. Indices are on the axes of each space group's standard setting. Each crystal was relaxed beforehand in r²SCAN+rVV10 in VASP. The learned potential PET-MAD ranked its faces and endings, and with D3 chose the arrangement, and but for magnetic metals and some other magnets set the film's thinning and inner displacements and each slab's far face, which DFT holds as they are. r²SCAN+rVV10 in our DFT code (PAW, 480 eV, dipole correction) relaxed up to 6 Å on each side of the interface, and the same atoms of each slab alone, for up to three pairs of endings. The values are those of the pair with the highest work of separation less the cost of its two cuts, which is the potential's less what the bare slabs gain in DFT. Band edges are those of the unstrained bulk crystals in HSE06, plus any spin–orbit shift from r²SCAN in VASP, lined up by the atoms' potentials in each slab's middle, and followed to the interface along any field there.", "check_against_measurements": {"summary": "The barriers were compared with published measurements on 249 pairs, whatever face was measured and with a pair's two barriers related by its measured gap, and were 0.45 eV off for electrons and 0.53 for holes (root mean square), with the largest misses on wide gaps. Their differences between two substrates under one metal beat predicting none, though for electrons only narrowly without the gaps of over 5 eV, but those between two metals on one substrate didn't: they were 0.44 eV off against 0.38, though 70% of those measured at 0.2 eV or more had the right sign. The works were compared with those of 62 pairs, mostly from liquid drops on ceramics or glass and then raised by 28% (the median by which the solid metals' calculated surface energies exceed their liquids' measured surface tensions), and were 0.76 J/m² too high on average, most of all on nitrides, SiC and diamond, and their differences were worse than predicting none (1.04 against 0.54 J/m²). The dipole is unchecked. Where two metals' barriers were calculated to differ by 0.65 eV or more, the measured difference was typically a third of that, so a ranking of metals is the calculation's, and may not hold in real contacts. The 25 electron barriers that were calculated at 0.6 eV or less, with 1.5 eV or more for holes, were 0.5 eV too low on average. About a fifth of the library was added after this comparison: most of its magnets, ordered alloys and semimetals, every crystal of over 24 atoms, and those with Pr, Nd or a noble gas. Eleven electron barriers with those metals, seven of them Cr's, were then 0.77 eV off, or 0.43 without Cr on BN, which was 2.2 eV too low. Three more were stopped unfinished.", "properties": {"electron barrier": {"bar": "missed, with an error in a change of substrate of 0.63 eV, against a bar of 0.40 and 1.31 for predicting no change", "least_change_taken_as_resolved": "0.65 eV"}, "hole barrier": {"bar": "missed, with an error in a change of substrate of 0.80 eV, against a bar of 0.40 and 1.71 for predicting no change", "least_change_taken_as_resolved": "0.8 eV"}}, "failed": {"a barrier's change between two metals on one substrate": "an error of 0.44 eV, against a bar of 0.40 and 0.38 for predicting no change", "work of separation": "an error in a change of 1.04 J/m², against a bar of 0.45 and 0.54 for predicting no change"}}, "known_limit": "Against measurements of liquid metals on crystals with a gap, this method's works of separation did worse than predicting no change. They are those of ideal, clean faces, and can be many times the measured ones, above all on diamond, SiC and nitrides.", "warnings": ["Nothing tests how far the two crystals would react in time, or whether this interface could be grown. Other faces, endings or oxygen contents can give very different values."], "substrate": {"formula": "Si2N2O", "space_group": "Cmc2_1", "lattice_lengths_A": [8.874, 5.489, 4.849], "face": "(110)", "cells_in_the_ending": 1, "outer_planes_before_relaxing": "SiN, O at 0.6 Å, N at 1.2 Å, Si₂ at 1.6 Å", "on_the_relaxed_bare_face": "each element's outermost atom lies at a depth of 0.0 Å for N, 0.4 Å for Si and 0.5 Å for O", "hse06_gap_eV": 6.65, "r2scan_rvv10_gap_without_spin_orbit_coupling_eV": 5.54, "spin_orbit_coupling_included": false, "bare_ionisation_energy_eV": 7.83, "bare_electron_affinity_eV": 1.18}, "film": {"formula": "TiSi2", "space_group": "Cmcm", "lattice_lengths_A": [3.522, 13.501, 3.563], "face": "(010)", "cells_in_the_ending": 1, "outer_planes_before_relaxing": "Ti, Si at 0.6 Å, Si at 2.2 Å, Ti at 2.8 Å", "on_the_relaxed_bare_face": "each element's outermost atom lies at a depth of 0.0 Å for Ti and 0.1 Å for Si", "note": "The lattice lengths are the unstrained crystal's, and the bare levels the strained film's.", "bare_work_function_eV": 3.71}, "fit": "2 cells of TiSi₂(010) on 1 of Si₂N₂O(110), with [101] along [001], in 25.3 Å² and 64 atoms; the film is strained by +4.2% and −3.3% in the plane and −0.2% along its normal", "values": {"electron_barrier_eV": 3.32, "hole_barrier_eV": 3.33, "work_of_separation_J_per_m2": 2.66, "shortest_distance_across_A": 1.96, "interface_dipole_eV": -0.79}, "standard_errors": {}, "definitions": {"electron_barrier_eV": "The substrate's conduction edge less the Fermi level.", "hole_barrier_eV": "The Fermi level less the substrate's valence edge.", "work_of_separation_J_per_m2": "The energy to part the interface into two relaxed slabs, with the film still strained.", "shortest_distance_across_A": "The shortest distance between an atom of the substrate and one of the film.", "interface_dipole_eV": "How far joining raises the film's levels against the substrate's, from where a common vacuum level puts them."}, "search": ["the learned potential PET-MAD, with D3's dispersion, relaxed 40 placings of 3 pairs of endings, and has a work of separation of 2.82 J/m² for this one", "Si₂N₂O ends, before relaxing and in one cell of its face, in SiN, O at 0.6 Å, N at 1.2 Å, Si₂ at 1.6 Å", "TiSi₂ ends, before relaxing and in one cell of its face, in Ti, Si at 0.6 Å, Si at 2.2 Å, Ti at 2.8 Å"], "other_endings": ["in the same DFT with TiSi₂ ending in Si, Ti at 0.6 Å, Si₂ at 2.6 Å, which ranks 0.47 J/m² behind: electron barrier 4.32 eV, hole barrier 2.34 eV, dipole −1.28 eV and work of separation 2.08 J/m², with a bare work function of 4.22 eV for TiSi₂ and Si–N nearest across (its joined cell's furthest atom, of Si, moved 0.42 Å)", "in the same DFT with TiSi₂ ending in Si₂, Ti at 2.0 Å, Si at 2.6 Å, which ranks 0.60 J/m² behind: electron barrier 3.55 eV, hole barrier 3.11 eV, dipole +0.49 eV and work of separation 2.07 J/m², with a bare work function of 5.21 eV for TiSi₂ and Si–N nearest across (its joined cell's furthest atom, of Si, moved 0.40 Å)"], "bonding": "shortest distance across 1.96 Å (Ti–N, the film's atom first); contacts within 1.17 times their covalent radii and 0.7 Å of both atoms' shortest: Ti–N 4.0 per nm² at 1.96 Å, Ti–O 4.0 per nm² at 2.30 Å, Si–Si 4.0 per nm² at 2.51 Å, Ti–Si 4.0 per nm² at 2.72 Å", "structure": {"cell_A": [[4.849, 0.0, 0.0], [0.0, 5.217, 0.0], [0.0, 0.0, 44.8]], "symbols": "N Si O N Si Si N O Si N N Si O N Si Si N O Si N N Si O N Si Si N O Si N N Si O N Si Si N O Si N Si Si Ti Si Si Ti Si Si Ti Si Si Ti Si Si Ti Si Si Ti Si Si Ti Si Si Ti", "substrate_atoms": 40, "positions_from_the_learned_potential_A": [[0.73, 2.26, 7.29], [2.23, 2.62, 7.7], [2.81, 4.1, 7.81], [3.18, 1.46, 8.45], [0.03, 1.68, 8.69], [2.43, 0.01, 8.97], [0.75, 0.19, 9.25], [0.22, 2.77, 9.92], [4.85, 4.31, 10.37], [3.17, 4.71, 10.43], [0.75, 4.51, 11.91], [2.42, 4.88, 11.97], [2.68, 1.17, 12.5], [3.17, 3.77, 13.06], [4.85, 4.01, 13.38], [2.42, 2.33, 13.62], [0.75, 2.56, 13.93], [0.25, 5.16, 14.5], [4.85, 1.45, 15.03], [3.17, 1.84, 15.1], [0.75, 1.61, 16.57], [2.42, 1.99, 16.64], [2.68, 3.5, 17.17], [3.17, 0.89, 17.73], [4.85, 1.12, 18.05], [2.42, 4.66, 18.29], [0.75, 4.89, 18.6], [0.25, 2.27, 19.16], [4.84, 3.78, 19.69], [3.17, 4.15, 19.75], [0.74, 3.96, 21.25], [2.42, 4.37, 21.27], [2.62, 0.71, 21.66], [3.16, 3.3, 22.42], [4.84, 3.43, 22.71], [2.42, 1.79, 22.86], [0.74, 1.97, 23.22], [0.36, 4.51, 23.95], [4.82, 0.89, 24.32], [3.18, 1.22, 24.24], [1.81, 2.78, 37.51], [1.81, 0.18, 37.5], [0.6, 1.48, 35.49], [3.02, 1.49, 34.99], [4.23, 0.18, 33.38], [1.81, 0.18, 32.77], [0.6, 1.49, 30.83], [3.02, 1.49, 30.81], [1.82, 2.78, 28.86], [1.79, 0.15, 28.24], [0.59, 1.46, 26.6], [0.57, 4.08, 26.18], [4.24, 0.17, 37.51], [4.23, 2.79, 37.5], [3.02, 4.09, 35.49], [0.59, 4.1, 34.99], [1.81, 2.79, 33.38], [4.23, 2.79, 32.77], [3.02, 4.1, 30.82], [0.6, 4.1, 30.8], [4.22, 0.2, 28.84], [4.25, 2.8, 28.25], [2.99, 4.04, 26.64], [3.01, 1.43, 26.19]], "relaxed_positions_A": [[0.73, 2.26, 7.29], [2.23, 2.62, 7.7], [2.81, 4.1, 7.81], [3.18, 1.46, 8.45], [0.03, 1.68, 8.69], [2.43, 0.01, 8.97], [0.75, 0.19, 9.25], [0.22, 2.77, 9.92], [4.85, 4.31, 10.37], [3.17, 4.71, 10.43], [0.75, 4.51, 11.91], [2.42, 4.88, 11.97], [2.68, 1.17, 12.5], [3.17, 3.77, 13.06], [4.85, 4.01, 13.38], [2.42, 2.33, 13.62], [0.75, 2.56, 13.93], [0.25, 5.16, 14.5], [4.85, 1.45, 15.03], [3.17, 1.84, 15.1], [0.75, 1.61, 16.57], [2.42, 1.99, 16.64], [2.68, 3.5, 17.17], [3.17, 0.89, 17.73], [4.85, 1.12, 18.05], [2.42, 4.66, 18.29], [0.75, 4.89, 18.6], [0.25, 2.27, 19.16], [4.84, 3.78, 19.7], [3.17, 4.14, 19.75], [0.74, 3.94, 21.25], [2.42, 4.35, 21.28], [2.66, 0.68, 21.69], [3.16, 3.26, 22.4], [4.85, 3.39, 22.71], [2.42, 1.76, 22.88], [0.74, 1.91, 23.2], [0.34, 4.46, 23.94], [4.83, 0.84, 24.35], [3.18, 1.23, 24.28], [1.8, 2.88, 37.63], [1.8, 0.28, 37.61], [0.59, 1.58, 35.61], [3.01, 1.58, 35.11], [4.22, 0.28, 33.5], [1.8, 0.28, 32.89], [0.59, 1.58, 30.93], [3.01, 1.58, 30.89], [1.8, 2.88, 28.93], [1.78, 0.26, 28.28], [0.6, 1.58, 26.67], [0.56, 4.17, 26.21], [4.23, 0.27, 37.63], [4.22, 2.89, 37.61], [3.01, 4.19, 35.61], [0.58, 4.19, 35.11], [1.8, 2.89, 33.5], [4.22, 2.89, 32.89], [3.01, 4.19, 30.91], [0.58, 4.19, 30.89], [4.22, 0.3, 28.92], [4.25, 2.9, 28.3], [2.98, 4.12, 26.7], [3.02, 1.52, 26.21]], "largest_force_eV_per_A": 0.041}, "run_times": ["structure search with the learned potential PET-MAD and D3 (64 atoms): 177 s on 16 vCPUs (AMD EPYC).", "r²SCAN+rVV10 potentials and edges of a bulk crystal in our DFT code (10 atoms): 12 s on 16 vCPUs (AMD EPYC).", "HSE06 band edges of a bulk crystal in our DFT code (10 atoms): 7 s on 16 vCPUs (AMD EPYC).", "r²SCAN+rVV10 relaxation of a slab in our DFT code, 9 runs (24 to 64 atoms): 30 to 460 s each on 16 vCPUs (AMD EPYC, Intel Xeon).", "r²SCAN+rVV10 single point of a slab in our DFT code, 7 runs (24 to 64 atoms): 22 to 180 s each on 16 vCPUs (Intel Xeon)."]}